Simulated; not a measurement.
{"title": "Ordered monolayers of R–SO₃H (R = octyl) on bare β-Ga₂O₃(010), rebuilt into ridges", "method": "Plane-wave PAW DFT in VASP 6.6.1, at 0 K with no vibrations. rev-vdW-DF2 relaxed the structures, and r²SCAN+rVV10, optB88-vdW and BEEF-vdW are single points on those. The three vdW-DFs use VASP's recommended PAW datasets at 500 eV, and r²SCAN+rVV10 harder ones at 600 eV. The single points have real-space projectors, a dipole correction and on a metal a finer mesh of k-points than the relaxations. Smearing is Gaussian, of 0.15 eV on a metal and otherwise 0.03, and energies are extrapolated to none. At each density, rigid molecules with extended chains were packed from random starts, the learned potential PET-MAD-S with D3 relaxed and varied the best of those, and DFT relaxed the lowest few. The free molecule is the lowest of up to four conformers, with its chain extended. A second search on the potential began from the lowest arrangements of the heads and their protons that it had found with ethyl tails.", "known_errors": "This kind of calculation missed our marks against measured monolayers, each of which was compared at its measured density, or else at the one with the lowest energy per molecule. For 33 layers the change of work function was off by 0.5 to 0.6 eV (69 to 87%, by the functional), mostly too negative, which is about as poor as guessing one value. Only 8 of those were measured from a clean face, and there rev-vdW-DF2 was off by 0.4 eV (56%). The tilts of 22 were off by 23° (109%), mostly too large. The thicknesses of 13 were off by 18%, and the densities of 18 by 19%, both mostly too small. The energies are unchecked. A second, harder search of 55 random layers found a packing over 0.1 eV lower for 3 of them, by up to 0.3 eV (16%). It moved their changes of work function, which depend strongly on the packing, by about 0.14 eV (12%) on average, and by up to 1.6 eV. Finer k-points moved 16 layers' energies by at most 0.02 eV (0.3% on average). The layer is a perfect crystal with at most three molecules in its cell, on a perfect face. So small a cell can space the heads unevenly, which overstates a layer's crowding. A real layer has disordered chains, domains and pinholes, and may rebuild the face, as thiolates do on Cu, Ag and Au by binding adatoms. The search started from the stated form of the head, with acidic protons free to move, so another form may be lower. No barrier to forming the layer, or to its falling apart, was calculated. The energies leave out the entropy that a gas loses on binding, and any solvent, so they don't by themselves say which density forms. ", "face": {"name": "bare β-Ga₂O₃(010), rebuilt into ridges", "made": "The slab was cut from the bulk crystal, with 6 planes, of which the lowest 2 are held. Its back is bare and relaxed. A wide search with a learned potential then found this form, in which a quarter of the top plane's Ga, each with two O, have moved on top of the rest, in rows, so that no Ga on that side has only three O. In rev-vdW-DF2, in our DFT code and a larger cell, it's 0.9 eV per nm² lower than the relaxed cut. It keeps the lattice constants of r²SCAN+rVV10, and was relaxed again in each layer's own cell.", "caveat": "A layer may bind the face as it was cut so much more strongly as to undo this form, which the search didn't try."}, "molecule": {"formula": "C₈H₁₈O₃S", "smiles": "OS(=O)(=O)CCCCCCCC", "R": "octyl"}, "equation": "R–SO₃H → RSO₃* + H*", "notation": "* marks what is on the face, and a negative energy is downhill from the clean face and the gas. The H* is on one of the face's anions. A tilt is from the face's normal, and the thickness runs from the clean face's highest atom to each molecule's highest, both other than H, and is averaged over the cell's molecules. The change of work function is that of the vacuum level over the face, against that under the slab. It leaves out band bending.", "layers": [{"molecules_per_nm²": 4.37, "area_per_molecule_Å²": 22.9, "molecules_in_the_cell": 3, "k_points": "2×3", "energy_of_the_equation_per_molecule_eV": {"rev-vdW-DF2": -2.8, "r²SCAN+rVV10": -3.13, "optB88-vdW": -3.21, "BEEF-vdW": -2.41}, "energy_per_area_in_rev-vdW-DF2_eV_per_nm²": -12.2, "change_of_work_function_eV": {"rev-vdW-DF2": -2.02, "r²SCAN+rVV10": -2.04, "optB88-vdW": -2.02, "BEEF-vdW": -1.94}, "tilt_of_each_tail_degrees": [28, 35, 26], "thickness_Å": 10.2, "gauche_bonds_within_the_cell's_tails": 1, "each_molecule's_bonds_to_the_face_Å": ["O–Ga 2.01, O–Ga 2.11", "O–Ga 1.98", "O–Ga 2.09, O–Ga 2.17, O–Ga 2.22"], "packings_relaxed_with_the_potential": 479, "DFT's_other_packings_above_it_eV_per_molecule": [0.02, 0.03, 0.06], "notes_on_the_results": {"doubts": ["One of the face's Ga has moved by 0.8 Å under the layer, and the values include that change of the face."]}}, {"molecules_per_nm²": 2.91, "area_per_molecule_Å²": 34.4, "molecules_in_the_cell": 2, "k_points": "2×3", "energy_of_the_equation_per_molecule_eV": {"rev-vdW-DF2": -3.32, "r²SCAN+rVV10": -3.79, "optB88-vdW": -3.76, "BEEF-vdW": -2.84}, "energy_per_area_in_rev-vdW-DF2_eV_per_nm²": -9.7, "change_of_work_function_eV": {"rev-vdW-DF2": -2.64, "r²SCAN+rVV10": -2.7, "optB88-vdW": -2.65, "BEEF-vdW": -2.61}, "tilt_of_each_tail_degrees": [57, 59], "thickness_Å": 6.4, "gauche_bonds_within_the_cell's_tails": 0, "each_molecule's_bonds_to_the_face_Å": ["O–Ga 2.10, O–Ga 2.28", "O–Ga 2.14, O–Ga 2.20, O–Ga 2.29"], "packings_relaxed_with_the_potential": 479, "DFT's_other_packings_above_it_eV_per_molecule": [0.09, 0.13, 0.22, 0.3]}, {"molecules_per_nm²": 1.46, "area_per_molecule_Å²": 68.7, "molecules_in_the_cell": 1, "k_points": "2×3", "energy_of_the_equation_per_molecule_eV": {"rev-vdW-DF2": -3.61, "r²SCAN+rVV10": -4.21, "optB88-vdW": -4.05, "BEEF-vdW": -2.94}, "energy_per_area_in_rev-vdW-DF2_eV_per_nm²": -5.3, "change_of_work_function_eV": {"rev-vdW-DF2": -1.66, "r²SCAN+rVV10": -1.69, "optB88-vdW": -1.66, "BEEF-vdW": -1.65}, "tilt_of_each_tail_degrees": [87], "thickness_Å": 3.0, "gauche_bonds_within_the_cell's_tails": 1, "each_molecule's_bonds_to_the_face_Å": ["O–Ga 2.11, O–Ga 2.15, O–Ga 2.27"], "packings_relaxed_with_the_potential": 236, "DFT's_other_packings_above_it_eV_per_molecule": [0.07], "notes_on_the_results": {"doubts": ["One of the face's Ga has moved by 1.1 Å under the layer, and the values include that change of the face."]}}], "between_the_densities": {"molecules_per_nm²_with_the_lowest_energy_per_molecule": {"rev-vdW-DF2": 1.46, "r²SCAN+rVV10": 1.46, "optB88-vdW": 1.46, "BEEF-vdW": 1.46}, "one_density_is_within_0.05_eV_of_the_lowest_in_every_method": true, "energy_of_each_added_molecule_eV": {"from 1.46 to 2.91 per nm²": {"rev-vdW-DF2": -3.0, "r²SCAN+rVV10": -3.4, "optB88-vdW": -3.5, "BEEF-vdW": -2.7}, "from 2.91 to 4.37 per nm²": {"rev-vdW-DF2": -1.7, "r²SCAN+rVV10": -1.8, "optB88-vdW": -2.1, "BEEF-vdW": -1.6}}, "note": "An added molecule's energy is a small difference between two layers, which magnifies their errors several times."}, "structure_of_one_layer": {"molecules_per_nm²": 4.37, "cell_Å": [[2.884, 11.854, 0.0], [-5.797, 0.0, 0.0], [0.0, 0.0, 42.0]], "atoms_Å": ["Ga -2.88 7.38 1.37 held", "Ga -0.05 4.48 1.37 held", "Ga 1.46 10.06 1.40 held", "Ga -4.38 1.80 1.40 held", "O -1.26 7.88 1.00 held", "O -1.66 3.98 1.00 held", "O 1.37 8.22 1.04 held", "O -4.30 3.64 1.04 held", "O -4.34 0.07 1.01 held", "O 1.42 11.79 1.01 held", "Ga -1.46 0.98 2.49 held", "Ga -1.47 10.88 2.49 held", "Ga -2.79 4.06 2.47 held", "Ga -0.13 7.80 2.47 held", "O 0.07 2.01 2.72 held", "O -2.99 9.85 2.72 held", "O -2.98 2.07 2.68 held", "O 0.05 9.79 2.68 held", "O 0.10 5.85 2.57 held", "O -3.03 6.01 2.57 held", "Ga -2.94 6.94 4.21", "Ga 0.02 4.94 4.23", "Ga 1.55 9.96 4.27", "Ga -4.47 1.90 4.22", "O -1.30 7.76 4.11", "O -1.62 4.11 4.11", "O 1.30 7.96 4.15", "O -4.22 3.91 4.15", "O -1.43 11.83 4.15", "O -1.48 0.03 4.14", "Ga -1.46 1.03 5.72", "Ga -1.42 10.81 5.73", "Ga -2.77 4.07 5.65", "Ga -0.15 7.81 5.65", "O 0.10 2.03 5.73", "O -3.02 2.10 5.64", "O 0.13 9.74 5.68", "O 0.04 5.90 5.81", "O -2.99 5.97 5.78", "Ga -2.93 6.93 7.36", "Ga -0.05 4.91 7.41", "Ga 1.66 9.98 7.29", "Ga -4.37 1.88 7.10", "O -1.37 7.89 7.23", "O -1.65 4.01 7.26", "O -1.47 11.86 7.25", "Ga -2.88 3.75 8.75", "Ga -2.93 -0.02 8.62", "Ga -0.88 5.83 10.56", "Ga -0.17 8.13 8.66", "O -4.31 3.85 7.33", "O 0.06 6.05 8.88", "O -3.05 5.87 8.92", "O 1.35 8.01 7.35", "O -3.00 9.83 5.75", "O -1.56 -0.02 7.19", "O -3.16 1.87 8.59", "O -1.63 4.10 10.15", "O 0.27 9.95 8.69", "O -0.78 7.75 10.40", "O -4.44 3.51 10.15", "S -4.84 3.71 11.55", "O -5.95 2.84 11.95", "O -5.18 5.18 11.73", "C -3.47 3.30 12.60", "C -3.73 3.40 14.10", "C -2.58 2.72 14.85", "C -2.54 3.06 16.34", "C -1.36 2.41 17.06", "C -1.21 2.86 18.52", "C -0.02 2.23 19.23", "C 0.17 2.75 20.65", "H -3.24 2.26 12.28", "H -2.65 3.96 12.30", "H -4.69 2.91 14.36", "H -3.81 4.46 14.38", "H -1.62 3.02 14.38", "H -2.64 1.63 14.71", "H -3.49 2.76 16.82", "H -2.47 4.16 16.46", "H -0.43 2.64 16.52", "H -1.47 1.31 17.02", "H -1.11 3.96 18.54", "H -2.14 2.63 19.07", "H -0.15 1.13 19.25", "H 0.90 2.42 18.64", "H 1.03 2.28 21.15", "H 0.35 3.84 20.65", "H -0.72 2.56 21.27", "O -1.23 8.28 12.93", "S -1.87 7.02 13.35", "O -2.02 6.06 12.17", "O -3.14 7.16 14.02", "C -0.71 6.22 14.45", "C -0.47 7.00 15.74", "C 0.57 6.27 16.60", "C 0.94 7.01 17.88", "C 2.03 6.27 18.67", "C 2.45 6.97 19.96", "C 3.59 6.25 20.68", "C 4.09 6.99 21.92", "H -1.12 5.22 14.64", "H 0.22 6.12 13.87", "H -1.42 7.13 16.29", "H -0.09 8.01 15.49", "H 1.48 6.12 16.00", "H 0.19 5.26 16.85", "H 0.05 7.15 18.52", "H 1.30 8.02 17.63", "H 2.92 6.15 18.02", "H 1.68 5.24 18.90", "H 2.77 8.00 19.73", "H 1.58 7.06 20.64", "H 3.26 5.23 20.97", "H 4.43 6.10 19.98", "H 4.91 6.45 22.42", "H 4.46 8.00 21.65", "H 3.28 7.13 22.66", "O 4.25 11.69 10.17", "S 2.90 11.08 9.98", "O 2.96 10.02 8.92", "O 1.85 12.09 9.77", "C 2.48 10.28 11.53", "C 1.71 11.22 12.47", "C 1.73 10.69 13.92", "C 3.04 11.00 14.65", "C 3.07 10.45 16.07", "C 4.33 10.84 16.84", "C 4.37 10.29 18.27", "C 5.60 10.73 19.05", "H 1.87 9.40 11.25", "H 3.42 9.92 11.97", "H 0.68 11.32 12.10", "H 2.16 12.23 12.44", "H 1.53 9.61 13.93", "H 0.89 11.17 14.47", "H 3.18 12.10 14.68", "H 3.89 10.58 14.08", "H 2.98 9.34 16.04", "H 2.18 10.81 16.62", "H 5.22 10.48 16.29", "H 4.41 11.94 16.88", "H 3.45 10.61 18.81", "H 4.33 9.18 18.23", "H 5.61 10.33 20.08", "H 6.53 10.40 18.55", "H 5.64 11.84 19.13", "H -4.01 5.99 9.21", "H -0.90 8.27 11.24", "H -1.26 3.36 10.70"]}, "run_times": ["rev-vdW-DF2 relaxation of a molecule in VASP, with the learned potential PET-MAD-S choosing the steps, 2 runs (30 atoms): 287 to 395 s each on 32 vCPUs (AMD EPYC).", "single points of a molecule in VASP, in rev-vdW-DF2, optB88-vdW, BEEF-vdW (30 atoms): 355 s on 32 vCPUs (AMD EPYC).", "single points of a molecule in VASP, in r²SCAN+rVV10 (30 atoms): 346 s on 32 vCPUs (AMD EPYC).", "search over packings with the learned potential PET-MAD-S and D3, 36 runs (84 to 150 atoms): 517 to 1,602 s each on 32 vCPUs (AMD EPYC, Intel Xeon).", "rev-vdW-DF2 relaxation in VASP, with the learned potential PET-MAD-S choosing the steps, 15 runs (60 to 150 atoms): 400 to 3,466 s each on 32 vCPUs (AMD EPYC, Intel Xeon).", "single points in VASP, in rev-vdW-DF2, optB88-vdW, BEEF-vdW, 4 runs (60 to 150 atoms): 980 to 1,466 s each on 32 vCPUs (AMD EPYC, Intel Xeon).", "single points in VASP, in r²SCAN+rVV10, 4 runs (60 to 150 atoms): 1,988 to 6,062 s each on 32 vCPUs (AMD EPYC).", "single points in VASP, in rev-vdW-DF2, with spin, 3 runs (90 to 150 atoms): 629 to 1,404 s each on 32 vCPUs (Intel Xeon).", "search over packings with the learned potential PET-MAD-S and D3, 18 runs (72 to 90 atoms): 237 to 583 s each on 16 vCPUs (AMD EPYC, Intel Xeon)."]}